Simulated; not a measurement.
{"material": "Fm-3m K₂SiF₆(110) on Fd-3m Co₃O₄(110)", "family": "junctions of semiconductors and insulators", "design": {"substrate": "Co3O4", "film": "K2SiF6", "fit": 1}, "method": "One abrupt interface between two stoichiometric slabs in vacuum, at 0 K, with the film strained to the substrate. Indices are on the axes of each space group's standard setting. Each crystal was relaxed beforehand in r²SCAN+rVV10 in VASP. The learned potential PET-MAD ranked its faces and endings, and with D3 chose the arrangement, and but for magnetic metals and some other magnets set the film's thinning and inner displacements and each slab's far face, which DFT holds as they are. r²SCAN+rVV10 in our DFT code (PAW, 480 eV, dipole correction) relaxed up to 6 Å on each side of the interface, and the same atoms of each slab alone, for up to three pairs of endings. The values are those of the pair with the highest work of separation less the cost of its two cuts, which is the potential's less what the bare slabs gain in DFT. Band edges are those of the unstrained bulk crystals in HSE06, plus any spin–orbit shift from r²SCAN in VASP, lined up by the atoms' potentials in each slab's middle, and followed to the interface along any field there.", "check_against_measurements": {"summary": "The valence offsets were compared with published measurements on 103 pairs, whatever face was measured, and the conduction offsets on 40, many of them derived from measured gaps. They were 0.91 and 0.93 eV off (root mean square). Half of the valence offsets were within 0.38 eV, but 19 missed by over 1 eV, and the worst by 3.9 eV. Sorted afterwards, those with a face that is said to be made neutral by a partly filled plane, or with a warning of a field, did no better than predicting no change, and those with a gap of over 6 eV were about 1.2 eV off. The work and the dipole are unchecked. About a fifth of the library was added after this comparison: most of its magnets, ordered alloys and semimetals, every crystal of over 24 atoms, and those with Pr, Nd or a noble gas.", "properties": {"valence offset": {"bar": "missed, with a mean error in a change of 0.92 eV, against a bar of 0.35 and 1.76 for predicting no change", "least_change_taken_as_resolved": "0.95 eV"}, "conduction offset": {"bar": "missed, with a mean error in a change of 0.70 eV, against a bar of 0.35 and 1.42 for predicting no change", "least_change_taken_as_resolved": "0.95 eV"}}}, "known_limit": "Our DFT code often warns that a k-mesh, which is shifted off Γ, lacks the crystal's symmetry. For 107 bulk crystals with that warning, the HSE06 gaps were within 0.1 eV of VASP's. Its effect on the slabs is untested.", "warnings": ["HSE06 can miss a magnet's gap by over 1 eV. It makes those of iron(III)'s and chromium(III)'s oxides too wide, and those of manganese(II)'s compounds too narrow.", "Nothing tests how far the two crystals would react in time, or whether this interface could be grown. Other faces, endings or oxygen contents can give very different values."], "caution": "Some of these results are doubtful; see the notes after them.", "substrate": {"formula": "Co3O4", "space_group": "Fd-3m", "lattice_lengths_A": [8.024, 8.024, 8.024], "face": "(110)", "cells_in_the_ending": 1, "outer_planes_before_relaxing": "CoO₂, Co₄O₄ at 1.6 Å, Co₂O₄ at 3.0 Å (the cut goes through a plane of Co₂O₄, and leaves it partly filled, with CoO₂)", "on_the_relaxed_bare_face": "each element's outermost atom lies at a depth of 0.0 Å for O and 0.2 Å for Co", "space_group_note": "The group is that without the spins. The cell was relaxed in a magnetic order of lower symmetry.", "hse06_gap_eV": 3.2, "r2scan_rvv10_gap_without_spin_orbit_coupling_eV": 1.04, "spin_orbit_coupling_included": false, "bare_ionisation_energy_eV": 7.04, "bare_electron_affinity_eV": 3.84}, "film": {"formula": "K2SiF6", "space_group": "Fm-3m", "lattice_lengths_A": [7.905, 7.905, 7.905], "face": "(110)", "cells_in_the_ending": 1, "outer_planes_before_relaxing": "F₂, K₂SiF₂ at 1.2 Å, F₂ at 2.4 Å, F₂ at 2.8 Å", "on_the_relaxed_bare_face": "each element's outermost atom lies at a depth of 0.0 Å for F, 1.1 Å for Si and 1.2 Å for K", "note": "The lattice lengths are the unstrained crystal's, and the bare levels the strained film's.", "hse06_gap_eV": 10.2, "r2scan_rvv10_gap_without_spin_orbit_coupling_eV": 8.76, "spin_orbit_coupling_included": false, "bare_ionisation_energy_eV": 10.38, "bare_electron_affinity_eV": 0.17}, "fit": "1 cell of K₂SiF₆(110) on 1 of Co₃O₄(110), with [1-10] along [1-10], in 45.5 Å² and 175 atoms; the film is strained by +1.5% and +1.5% in the plane and −0.9% along its normal", "values": {"valence_offset_eV": -4.34, "conduction_offset_eV": 2.66, "work_of_separation_J_per_m2": 0.65, "shortest_distance_across_A": 2.07, "interface_dipole_eV": -1.0, "alignment": "straddling (type I), with the lower conduction edge in Co₃O₄ and the higher valence edge in Co₃O₄"}, "standard_errors": {}, "definitions": {"valence_offset_eV": "The film's valence edge less the substrate's.", "conduction_offset_eV": "The film's conduction edge less the substrate's.", "work_of_separation_J_per_m2": "The energy to part the interface into two relaxed slabs, with the film still strained.", "shortest_distance_across_A": "The shortest distance between an atom of the substrate and one of the film.", "interface_dipole_eV": "How far joining raises the film's levels against the substrate's, from where a common vacuum level puts them."}, "search": ["the learned potential PET-MAD, with D3's dispersion, relaxed 32 placings, and has a work of separation of 0.63 J/m² for this one", "Co₃O₄ ends, before relaxing and in one cell of its face, in CoO₂, Co₄O₄ at 1.6 Å, Co₂O₄ at 3.0 Å (the cut goes through a plane of Co₂O₄, and leaves it partly filled, with CoO₂)", "K₂SiF₆ ends, before relaxing and in one cell of its face, in F₂, K₂SiF₂ at 1.2 Å, F₂ at 2.4 Å, F₂ at 2.8 Å", "the potential has no spin, and was given Ni in place of Co", "in the search, magnetic Co₃O₄ kept its bulk's structure throughout"], "other_endings": [], "bonding": "shortest distance across 2.07 Å (F–Co, the film's atom first); contacts within 1.17 times their covalent radii and 0.7 Å of both atoms' shortest: F–Co 2.2 per nm² at 2.07 Å, K–O 4.4 per nm² at 2.59–2.66 Å", "magnetism": ["bulk Co₃O₄ is antiferromagnetic, with 2.5 µB on Co, which came lowest from 2 collinear starts in VASP's r²SCAN before it was relaxed, by 16 meV for each magnetic atom; longer and non-collinear orders weren't tried, and the real crystal's may differ", "in our DFT code's spheres, which differ from VASP's, its magnetic atoms nearest the interface have 2.3 to 2.4 µB on Co, against 2.2 to 2.3 µB on Co at the bare face; inside the slab they have 2.3 µB on Co", "Co₃O₄'s cells are counted as magnetic ones, and its slab's moments needn't cancel", "with spins started as in the bulk, the joined cell has 4.0 µB, and its parts 4.0"], "moments_of_the_structures_atoms_bohr_magnetons": [0.51, 2.57, 0.15, 2.6, -2.31, -0.21, -0.21, 0.06, 0.22, 0.06, 0.22, -0.09, 0.08, 0.09, -0.01, 0.07, -0.05, 2.33, -2.32, 0.0, 0.0, -0.05, 0.05, -0.05, 0.05, -0.05, 0.05, 0.0, -0.0, 0.05, -0.05, 2.33, -2.33, 0.0, 0.0, -0.05, 0.05, -0.05, 0.05, -0.05, 0.05, 0.0, 0.0, 0.05, -0.05, 2.33, -2.33, 0.0, -0.0, -0.05, 0.05, -0.05, 0.05, -0.05, 0.05, 0.0, -0.0, 0.05, -0.05, 2.33, -2.33, -0.0, -0.0, -0.05, 0.05, -0.05, 0.05, -0.05, 0.05, 0.0, 0.0, 0.05, -0.05, 2.33, -2.33, -0.0, 0.0, -0.05, 0.05, -0.05, 0.05, -0.05, 0.05, -0.0, -0.0, 0.05, -0.05, 2.32, -2.32, -0.01, -0.01, -0.05, 0.05, -0.05, 0.04, -0.06, 0.05, -0.0, 0.04, 0.05, -0.07, 2.36, -2.29, -0.1, -0.02, -0.06, 0.0, -0.05, 0.19, -0.0, -0.1, 0.2, 0.0, -0.0, -0.0, 0.0, -0.0, -0.0, -0.0, 0.0, 0.0, -0.0, -0.0, 0.0, 0.0, -0.0, 0.0, -0.0, 0.0, 0.0, -0.0, -0.0, 0.0, -0.0, 0.0, -0.0, -0.0, 0.0, 0.0, -0.0, -0.0, 0.0, -0.0, 0.0, -0.0, -0.0, 0.0, 0.0, 0.0, -0.0, -0.0, -0.0, -0.0, -0.0, -0.0, -0.0, -0.0, -0.0, 0.0, -0.0, -0.0, -0.0, -0.0, 0.0, -0.0, -0.0, -0.0, -0.0, -0.0, 0.0, -0.0, -0.0, 0.0, -0.01, -0.0], "structure": {"cell_A": [[5.674, 0.0, 0.0], [0.0, 8.024, 0.0], [0.0, 0.0, 57.6]], "symbols": "O Co O Co Co Co Co O O O O O O Co Co O O Co Co Co Co O O O O O O Co Co O O Co Co Co Co O O O O O O Co Co O O Co Co Co Co O O O O O O Co Co O O Co Co Co Co O O O O O O Co Co O O Co Co Co Co O O O O O O Co Co O O Co Co Co Co O O O O O O Co Co O O Co Co Co Co O O O O O Co O F F K K Si F F F F F F K K Si F F F F F F K K Si F F F F F F K K Si F F F F F F K K Si F F F F F F K K Si F F F F F F K K Si F F F F", "substrate_atoms": 112, "positions_from_the_learned_potential_A": [[0.0, 0.9, 7.1], [0.0, 7.02, 7.25], [0.0, 5.12, 7.39], [0.0, 2.01, 8.66], [2.84, 0.0, 8.66], [4.26, 5.01, 8.66], [1.42, 5.01, 8.66], [1.27, 6.92, 8.66], [1.56, 3.11, 8.66], [4.4, 6.92, 8.66], [4.11, 3.11, 8.66], [0.0, 5.12, 9.94], [2.84, 4.91, 9.94], [2.84, 3.01, 10.08], [0.0, 7.02, 10.08], [0.0, 0.9, 10.23], [2.84, 1.11, 10.23], [2.84, 6.02, 11.5], [0.0, 4.01, 11.5], [1.42, 1.0, 11.5], [4.26, 1.0, 11.5], [4.11, 2.91, 11.5], [4.4, 7.12, 11.5], [1.56, 2.91, 11.5], [1.27, 7.12, 11.5], [2.84, 1.11, 12.77], [0.0, 0.9, 12.77], [5.67, 7.02, 12.92], [2.84, 3.01, 12.92], [2.84, 4.91, 13.07], [0.0, 5.12, 13.07], [0.0, 2.01, 14.34], [2.84, 0.0, 14.34], [4.26, 5.01, 14.34], [1.42, 5.01, 14.34], [1.27, 6.92, 14.34], [1.56, 3.11, 14.34], [4.4, 6.92, 14.34], [4.11, 3.11, 14.34], [5.67, 5.12, 15.61], [2.84, 4.91, 15.61], [2.84, 3.01, 15.76], [5.67, 7.02, 15.76], [0.0, 0.9, 15.9], [2.84, 1.11, 15.9], [2.84, 6.02, 17.18], [5.67, 4.01, 17.18], [1.42, 1.0, 17.18], [4.26, 1.0, 17.18], [4.11, 2.91, 17.18], [4.4, 7.12, 17.18], [1.56, 2.91, 17.18], [1.27, 7.12, 17.18], [2.84, 1.11, 18.45], [5.67, 0.9, 18.45], [0.0, 7.02, 18.59], [2.84, 3.01, 18.59], [2.84, 4.91, 18.74], [5.67, 5.12, 18.74], [5.67, 2.01, 20.01], [2.84, 0.0, 20.01], [4.26, 5.01, 20.01], [1.42, 5.01, 20.01], [1.27, 6.92, 20.01], [1.56, 3.11, 20.01], [4.4, 6.92, 20.01], [4.11, 3.11, 20.01], [0.0, 5.12, 21.28], [2.84, 4.91, 21.28], [2.84, 3.01, 21.43], [0.0, 7.02, 21.43], [5.67, 0.9, 21.58], [2.84, 1.11, 21.58], [2.84, 6.02, 22.85], [0.0, 4.01, 22.85], [1.42, 1.0, 22.85], [4.26, 1.0, 22.85], [4.11, 2.91, 22.85], [4.4, 7.12, 22.85], [1.56, 2.91, 22.85], [1.27, 7.12, 22.85], [2.84, 1.11, 24.12], [0.0, 0.9, 24.12], [0.0, 7.02, 24.27], [2.84, 3.01, 24.27], [2.84, 4.91, 24.41], [0.0, 5.12, 24.41], [0.0, 2.01, 25.69], [2.84, 0.0, 25.69], [4.26, 5.01, 25.69], [1.42, 5.01, 25.69], [1.27, 6.92, 25.69], [1.56, 3.11, 25.69], [4.4, 6.92, 25.69], [4.11, 3.11, 25.69], [0.0, 5.12, 26.96], [2.84, 4.91, 26.96], [2.84, 3.01, 27.1], [0.0, 7.02, 27.1], [0.0, 0.9, 27.25], [2.84, 1.11, 27.25], [2.84, 6.02, 28.52], [0.0, 4.01, 28.52], [1.42, 1.0, 28.52], [4.26, 1.0, 28.52], [4.11, 2.91, 28.52], [4.4, 7.12, 28.52], [1.56, 2.91, 28.52], [1.27, 7.12, 28.52], [2.84, 1.11, 29.8], [2.84, 3.01, 29.94], [2.84, 4.91, 30.09], [4.17, 2.82, 50.5], [0.95, 2.82, 50.5], [2.56, 0.96, 49.3], [2.56, 4.67, 49.3], [5.4, 2.82, 49.36], [5.4, 4.51, 49.31], [5.4, 1.12, 49.31], [0.92, 2.82, 48.12], [4.21, 2.82, 48.12], [1.37, 6.83, 47.81], [3.75, 6.82, 47.81], [5.4, 4.81, 46.56], [5.4, 0.81, 46.56], [2.56, 6.83, 46.6], [2.56, 0.5, 46.6], [2.56, 5.13, 46.6], [3.76, 6.82, 45.41], [1.36, 6.83, 45.41], [4.2, 2.81, 44.95], [0.93, 2.81, 44.95], [2.56, 0.82, 43.75], [2.56, 4.8, 43.75], [5.4, 2.81, 43.75], [5.4, 4.5, 43.75], [5.4, 1.13, 43.75], [0.93, 2.81, 42.55], [4.2, 2.81, 42.55], [1.36, 6.83, 42.18], [3.77, 6.82, 42.18], [5.4, 4.84, 40.98], [5.4, 0.79, 40.98], [2.56, 6.82, 40.98], [2.56, 0.49, 40.98], [2.56, 5.14, 40.98], [3.77, 6.82, 39.78], [1.36, 6.82, 39.78], [4.2, 2.81, 39.41], [0.93, 2.81, 39.41], [2.56, 0.82, 38.21], [2.56, 4.8, 38.21], [5.4, 2.81, 38.21], [5.4, 4.5, 38.21], [5.4, 1.13, 38.21], [0.93, 2.81, 37.01], [4.2, 2.81, 37.01], [1.37, 6.84, 36.56], [3.77, 6.84, 36.56], [5.41, 4.81, 35.43], [5.41, 0.79, 35.42], [2.57, 6.83, 35.37], [2.58, 0.5, 35.34], [2.57, 5.13, 35.39], [3.77, 6.81, 34.16], [1.38, 6.81, 34.15], [4.3, 2.73, 33.85], [1.04, 2.69, 33.7], [2.55, 0.69, 32.48], [2.56, 4.78, 32.72], [5.43, 2.78, 32.59], [5.44, 4.46, 32.69], [5.38, 1.11, 32.47], [0.85, 2.85, 31.3], [4.07, 2.88, 31.5]], "relaxed_positions_A": [[0.0, 0.9, 7.1], [0.0, 7.02, 7.25], [0.0, 5.12, 7.39], [0.0, 2.01, 8.66], [2.84, 0.0, 8.66], [4.26, 5.01, 8.66], [1.42, 5.01, 8.66], [1.27, 6.92, 8.66], [1.56, 3.11, 8.66], [4.4, 6.92, 8.66], [4.11, 3.11, 8.66], [0.0, 5.12, 9.94], [2.84, 4.91, 9.94], [2.84, 3.01, 10.08], [0.0, 7.02, 10.08], [0.0, 0.9, 10.23], [2.84, 1.11, 10.23], [2.84, 6.02, 11.5], [0.0, 4.01, 11.5], [1.42, 1.0, 11.5], [4.26, 1.0, 11.5], [4.11, 2.91, 11.5], [4.4, 7.12, 11.5], [1.56, 2.91, 11.5], [1.27, 7.12, 11.5], [2.84, 1.11, 12.77], [0.0, 0.9, 12.77], [5.67, 7.02, 12.92], [2.84, 3.01, 12.92], [2.84, 4.91, 13.07], [0.0, 5.12, 13.07], [0.0, 2.01, 14.34], [2.84, 0.0, 14.34], [4.26, 5.01, 14.34], [1.42, 5.01, 14.34], [1.27, 6.92, 14.34], [1.56, 3.11, 14.34], [4.4, 6.92, 14.34], [4.11, 3.11, 14.34], [5.67, 5.12, 15.61], [2.84, 4.91, 15.61], [2.84, 3.01, 15.76], [5.67, 7.02, 15.76], [0.0, 0.9, 15.9], [2.84, 1.11, 15.9], [2.84, 6.02, 17.18], [5.67, 4.01, 17.18], [1.42, 1.0, 17.18], [4.26, 1.0, 17.18], [4.11, 2.91, 17.18], [4.4, 7.12, 17.18], [1.56, 2.91, 17.18], [1.27, 7.12, 17.18], [2.84, 1.11, 18.45], [5.67, 0.9, 18.45], [0.0, 7.02, 18.59], [2.84, 3.01, 18.59], [2.84, 4.91, 18.74], [5.67, 5.12, 18.74], [5.67, 2.01, 20.01], [2.84, 0.0, 20.01], [4.26, 5.01, 20.01], [1.42, 5.01, 20.01], [1.27, 6.92, 20.01], [1.56, 3.11, 20.01], [4.4, 6.92, 20.01], [4.11, 3.11, 20.01], [0.0, 5.12, 21.28], [2.84, 4.91, 21.28], [2.84, 3.01, 21.43], [0.0, 7.02, 21.43], [5.67, 0.9, 21.58], [2.84, 1.11, 21.58], [2.84, 6.02, 22.85], [0.0, 4.01, 22.85], [1.42, 1.0, 22.85], [4.26, 1.0, 22.85], [4.11, 2.91, 22.85], [4.4, 7.12, 22.85], [1.56, 2.91, 22.85], [1.27, 7.12, 22.85], [2.84, 1.11, 24.12], [0.0, 0.9, 24.12], [0.0, 7.02, 24.27], [2.84, 3.01, 24.27], [2.84, 4.91, 24.41], [0.0, 5.12, 24.41], [0.0, 1.98, 25.7], [2.84, -0.04, 25.65], [4.25, 5.02, 25.69], [1.42, 5.02, 25.69], [1.26, 6.91, 25.69], [1.56, 3.12, 25.68], [4.41, 6.91, 25.68], [4.11, 3.12, 25.68], [-0.01, 5.12, 26.97], [2.83, 4.91, 26.96], [2.84, 3.01, 27.08], [-0.01, 7.0, 27.15], [-0.02, 0.87, 27.27], [2.83, 1.14, 27.16], [2.83, 6.0, 28.63], [0.0, 3.93, 28.42], [1.45, 0.91, 28.47], [4.19, 0.92, 28.48], [4.11, 2.88, 28.52], [4.32, 7.14, 28.44], [1.54, 2.85, 28.48], [1.31, 7.14, 28.45], [2.81, 1.06, 29.75], [2.77, 2.99, 29.85], [2.66, 4.79, 29.99], [4.2, 2.82, 50.39], [0.98, 2.83, 50.39], [2.59, 0.97, 49.19], [2.59, 4.68, 49.19], [5.43, 2.82, 49.25], [5.43, 4.52, 49.2], [5.43, 1.13, 49.2], [0.95, 2.82, 48.01], [4.24, 2.82, 48.01], [1.4, 6.83, 47.7], [3.78, 6.83, 47.7], [5.43, 4.82, 46.45], [5.43, 0.82, 46.45], [2.59, 6.83, 46.49], [2.59, 0.5, 46.49], [2.59, 5.14, 46.49], [3.8, 6.83, 45.3], [1.39, 6.83, 45.3], [4.23, 2.82, 44.84], [0.96, 2.82, 44.84], [2.6, 0.83, 43.64], [2.6, 4.81, 43.64], [5.43, 2.82, 43.64], [5.43, 4.51, 43.64], [5.43, 1.13, 43.64], [0.96, 2.82, 42.44], [4.23, 2.82, 42.44], [1.39, 6.83, 42.07], [3.8, 6.83, 42.07], [5.43, 4.84, 40.87], [5.43, 0.8, 40.87], [2.6, 6.83, 40.87], [2.6, 0.49, 40.87], [2.6, 5.14, 40.87], [3.8, 6.83, 39.67], [1.39, 6.83, 39.67], [4.23, 2.82, 39.3], [0.96, 2.82, 39.3], [2.6, 0.83, 38.1], [2.6, 4.81, 38.1], [5.43, 2.82, 38.1], [5.43, 4.51, 38.1], [5.43, 1.13, 38.1], [0.96, 2.82, 36.9], [4.23, 2.82, 36.9], [1.4, 6.85, 36.5], [3.81, 6.84, 36.5], [5.44, 4.82, 35.31], [5.45, 0.81, 35.29], [2.6, 6.84, 35.31], [2.61, 0.5, 35.29], [2.6, 5.14, 35.33], [3.8, 6.82, 34.1], [1.41, 6.83, 34.1], [4.32, 2.77, 33.74], [1.06, 2.73, 33.63], [2.62, 0.72, 32.38], [2.62, 4.82, 32.57], [5.48, 2.8, 32.5], [5.5, 4.48, 32.57], [5.44, 1.12, 32.42], [0.96, 2.84, 31.24], [4.18, 2.88, 31.36]], "largest_force_eV_per_A": 0.117}, "notes_on_the_results": {"warnings": ["Alone, the slab of Co₃O₄ has states deep in its gap, as a face that isn't fully reconstructed does. Its bare levels, the dipole and the work may therefore be far from a real surface's, and so may the line-up where the crystals hardly bond.", "Relaxation hadn't settled in the joined cell (0.12 eV/Å)."]}, "run_times": ["structure search with the learned potential PET-MAD and D3 (175 atoms): 343 s on 16 vCPUs (Intel Xeon).", "r²SCAN+rVV10 potentials and edges of a bulk crystal in our DFT code, 2 runs (9 to 14 atoms): 5 to 15 s each on 16 vCPUs (AMD EPYC).", "HSE06 band edges of a bulk crystal in our DFT code, 2 runs (9 to 14 atoms): 10 to 31 s each on 16 vCPUs (AMD EPYC).", "r²SCAN+rVV10 relaxation of a slab in our DFT code, 6 runs (63 to 175 atoms): 64 to 4,584 s each on 16 vCPUs (AMD EPYC, Intel Xeon).", "r²SCAN+rVV10 single point of a slab in our DFT code (175 atoms): 1,057 s on 60 vCPUs (Intel Xeon).", "r²SCAN+rVV10 single point of a slab in our DFT code, 2 runs (63 to 112 atoms): 64 to 987 s each on 16 vCPUs (Intel Xeon)."]}